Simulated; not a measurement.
{"series": "Adsorption of TiCl4 on bare TiO₂ and SrTiO₃", "what_changes": "the form and face", "about": "These values are gathered from the members' own records, and the series may have further members that aren't given here. A pair of members is compared in the methods that have both. The methods disagree on it if two put it in opposite orders, each by more than any stated margin, and it's otherwise too close to tell if one is within that margin. Signs are counted likewise. A percentage is null where the mean size is within the margin. Agreement between methods doesn't show that they're right.", "quantities": [{"quantity": "adsorption energy, in eV", "methods_and_checks": ["Plane-wave PAW DFT, with one adsorbate in a periodic slab's cell. A learned potential proposed the poses, r²SCAN+rVV10 relaxed the best, and the other functionals took its lowest structure, which they relaxed again on metals and left as it was elsewhere, so another form may be lower in them. Each value is for the lowest structure found in which the adsorbate stays whole, counted from the clean slab and the free adsorbate, and is negative for binding. A member that reacted in every start, or in effect in its lowest structure, is missing. Reactions weren't searched for and no barrier was calculated, so a member with no remark on a lower product may be only metastable too. Members can also differ in their cell, as each one's coverage shows, and unlike surfaces in their slab's thickness and in how fully they're ended."], "members": [{"member": "bare rutile TiO₂(110)", "note": "0.9 per nm²; Cl bonded to the surface's Ti at 2.95 Å; the search also met a lower product of a reaction, at -2.05 eV in r²SCAN+rVV10; its class is unchecked against measurements", "r²SCAN+rVV10": -0.77, "rev-vdW-DF2": -0.61, "RPBE-D3": -0.66, "HSE06-D3": -1.02, "ωB97M-V": -0.82}, {"member": "bare anatase TiO₂(101)", "note": "0.9 per nm²; Ti bonded to the surface's O at 1.90 Å; its class is unchecked against measurements", "r²SCAN+rVV10": -1.78, "rev-vdW-DF2": -1.3, "RPBE-D3": -0.84, "HSE06-D3": -2.06, "ωB97M-V": -1.74}, {"member": "bare anatase TiO₂(001)", "note": "0.8 per nm²; Ti bonded to the surface's O at 1.82 Å, with 1 Ti–Cl bond much stretched, with 1 Ti–O bond of the slab opened; counted from a metastable form of the clean slab; the search also met a lower product of a reaction, at -3.98 eV in r²SCAN+rVV10; its class is unchecked against measurements; its own record has a doubt", "r²SCAN+rVV10": -3.55, "rev-vdW-DF2": -2.94, "RPBE-D3": -2.51, "HSE06-D3": -3.92, "ωB97M-V": -3.47}, {"member": "bare tetragonal SrTiO₃(001), TiO₂-ended", "note": "0.8 per nm²; Ti bonded to the surface's O at 1.75 Å, with 2 Ti–Cl bonds much stretched, with 3 Sr–O and 2 Ti–O bonds of the slab opened; the search also met a lower product of a reaction, at -4.47 eV in r²SCAN+rVV10; its class is unchecked against measurements; its own record has a doubt", "r²SCAN+rVV10": -3.19, "rev-vdW-DF2": -2.74, "RPBE-D3": -2.73, "HSE06-D3": -3.79, "ωB97M-V": -3.41}, {"member": "bare tetragonal SrTiO₃(001), SrO-ended", "note": "0.8 per nm²; Ti bonded to the surface's O at 1.70 Å, with 1 Ti–O bond of the slab opened; its class is unchecked against measurements", "r²SCAN+rVV10": -4.5, "rev-vdW-DF2": -4.09, "RPBE-D3": -4.27, "HSE06-D3": -5.03, "ωB97M-V": -4.75}], "agreement": {"margin": 0.05, "all methods": {"on_each_member's_sign": {"agree": 5, "disagree": 0}, "on_each_pair's_order": {"agree": 9, "disagree": 1}}, "rev-vdW-DF2 against r²SCAN+rVV10": {"on_each_member's_sign": {"agree": 5, "disagree": 0}, "on_each_pair's_order": {"agree": 10, "disagree": 0}, "mean_difference": 0.422, "mean_absolute_difference_as_percent_of_the_mean_size": 15.3, "mean_absolute_difference_in_changes_between_members_as_percent_of_their_mean_size": 10.5}, "RPBE-D3 against r²SCAN+rVV10": {"on_each_member's_sign": {"agree": 5, "disagree": 0}, "on_each_pair's_order": {"agree": 9, "disagree": 1}, "mean_difference": 0.556, "mean_absolute_difference_as_percent_of_the_mean_size": 20.2, "mean_absolute_difference_in_changes_between_members_as_percent_of_their_mean_size": 27.8}, "HSE06-D3 against r²SCAN+rVV10": {"on_each_member's_sign": {"agree": 5, "disagree": 0}, "on_each_pair's_order": {"agree": 10, "disagree": 0}, "mean_difference": -0.406, "mean_absolute_difference_as_percent_of_the_mean_size": 14.7, "mean_absolute_difference_in_changes_between_members_as_percent_of_their_mean_size": 10.3}, "ωB97M-V against r²SCAN+rVV10": {"on_each_member's_sign": {"agree": 5, "disagree": 0}, "on_each_pair's_order": {"agree": 10, "disagree": 0}, "mean_difference": -0.08, "mean_absolute_difference_as_percent_of_the_mean_size": 4.6, "mean_absolute_difference_in_changes_between_members_as_percent_of_their_mean_size": 10.0}}}]}